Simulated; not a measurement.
{"property": "cleavage with guests", "host": "TiN", "host_structure": "rock-salt", "plane": "(1 0 0)", "guest": "Nb on Ti sites", "coverage": "2.79 per nm², which is 1 in 4 of the plane's own cells", "series": ["The cleavage of rock-salt TiN on (1 0 0), with guests on Ti sites, 1 in 4 cells", "The cleavage of rock-salt TiN on (1 0 0), with Nb on Ti sites"], "definition": "The guests lie in an ordered sheet at the cut. The work of separation is the energy to part the crystal at a cut, per unit area, and so is the sum of the two new faces' energies. The rigid one moves the two sides apart with no atom relaxed, and the traction is its slope with the opening. The relaxed work's change for each guest is the guest's energy on the new face less that in the crystal, which is the segregation energy in Rice and Wang's theory of embrittlement. A negative one weakens the crystal. The number of guests is fixed, as in a fast fracture, and every cell is neutral. The relaxed work takes them from their lowest form in the crystal to their lowest on a face, and the rigid one parts the crystal as it has relaxed around them. The rigid values are those of one cut. The cut one layer further along, or one that leaves the guests on the other half, can be weaker. Other defects of the same atoms in the crystal, such as an interstitial guest beside a vacancy, weren't searched, and may be lower. The z axis is the plane's normal, so a slab's upper face is (1 0 0).", "method": "r²SCAN in VASP 6.6.1 (a patched build), on 48 sites that are 12.7 Å thick, in a cell of 5.98 × 5.98 Å, with about 12.5 Å of vacuum once they're apart. The learned potential PET-MAD ranked the plane's cuts, of which r²SCAN's lowest was taken, and searched the clean faces for a reconstruction in this cell. It then relaxed the guest from the faces' outermost Ti sites, and from each sort of Ti site in the crystal, in 22 relaxations. r²SCAN relaxed the lowest forms, and every value and structure here is DFT's. In the crystal the plane's lattice and the cell's lean were held, and its height relaxed on the coarser mesh, so the traction at no opening isn't quite zero. Moments were tried with the guest in the crystal and on a face. In the guest's relaxations, the host's own atoms were given moments only on a face whose clean form has some. Proposed forms in which a layer peels off were left out, since in a metastable crystal they begin another phase. So were clean faces on which the search's heat or hard shakes had put an atom on another element's site, or sunk one metal below another, which takes diffusion. The slab's middle, with 16 of its atoms, was held as in the crystal. The rest was relaxed on 16 k-points, and the energy is on 49 k-points, with Methfessel–Paxton smearing of 0.2 eV and, where its faces differ, a dipole correction. A relaxation had that only if the slab has a gap and its two vacuum levels differ by over 1 eV. The closed cell has the same points in the plane, and its cut was opened by lengthening its third vector, with fewer points along that as it opens, which can move the curve's tail by up to 3% of the work. All values are from plane waves to 600 eV and the PAW datasets Ti_sv_GW, N_GW_new and Nb_sv_GW. Stresses were corrected for the basis's Pulay stress. Moments, parallel on each face, were tried on any d elements among the atoms that lose bonds, and then also on any C or N that loses about three or more. A magnetic state is given if it's over 4 meV lower, so where moments are just setting in, a traction can be too high by a few per cent of the peak. PBEsol, RPBE and r²SCAN+rVV10 repeated the key energies, and the traction at r²SCAN's peak, as single points on its structures, strained to their own lattices, but for r²SCAN+rVV10, which is on r²SCAN's. The other functionals had the starting moments of r²SCAN's magnetic states, and tried no others. Bader's charges are from critic2. Neighbours are listed out to 2.58 Å, or to 1.22 times the nearest one's distance if that is more, and gaps are those on the k-mesh. There is no spin–orbit coupling, zero-point motion or temperature.", "known_errors": "Values of this sort haven't been checked against measurements. In a few tests, a finer k-mesh, a thicker slab or single points in a second code, our DFT code, moved a guest's change in the relaxed work by about 0.01 eV, or under 1% of its cell's work. A harder search of 9 random cases moved none by over 0.01 eV. Those forms are included, but a face, or a guest on a site, may have a lower one too. The changes in the rigid work and the traction depend far more on the guest's form, and on how it lies to the cut: with N in AlN, two equally low forms give the first as 0.0 and −1.0 eV. ", "change_in_the_relaxed_work_eV_per_guest": {"r2SCAN": -0.21, "PBEsol": -0.19, "RPBE": -0.2, "r2SCAN+rVV10": -0.2}, "agreement_on_that_change": "The methods agree on the sign. They span 0.02 eV, or 10% of their mean size.", "change_in_the_relaxed_work_percent": {"r2SCAN": -3.2, "PBEsol": -2.9, "RPBE": -4.2, "r2SCAN+rVV10": -2.5}, "change_in_the_rigid_work_eV_per_guest": {"r2SCAN": 0.01, "PBEsol": 0.06, "RPBE": 0.06, "r2SCAN+rVV10": 0.01}, "change_in_the_peak_traction_percent": {"r2SCAN": 1.4, "PBEsol": 1.7, "RPBE": 2.0, "r2SCAN+rVV10": 1.4}, "agreement_on_the_traction's_change": "A method is within 1.5 percentage points of zero, so the sign is unsure. The methods span 0.6 percentage points, or 37% of their mean size.", "relaxed_work_of_separation_J_per_m2": {"with_guests": {"r2SCAN": 2.86, "PBEsol": 2.89, "RPBE": 1.959, "r2SCAN+rVV10": 3.49}, "clean": {"r2SCAN": 2.96, "PBEsol": 2.98, "RPBE": 2.04, "r2SCAN+rVV10": 3.58}}, "peak_traction_GPa": {"with_guests": {"r2SCAN": 32.5, "PBEsol": 34.1, "RPBE": 27.5, "r2SCAN+rVV10": 34.4}, "clean": {"r2SCAN": 32.0, "PBEsol": 33.5, "RPBE": 26.9, "r2SCAN+rVV10": 34.0}}, "cut": {"bonds_broken_in_the_cell": "8 Ti–N of 2.12 Å", "outermost_atoms": "4 Ti + 4 N on both faces", "gap_between_its_atomic_planes_ang": 2.12}, "perfect_crystal_r2SCAN": {"space_group": "Fm-3m (225)", "conventional_cell_to_which_the_indices_refer": {"a_ang": 4.231}, "atoms": [{"element": "Ti", "neighbours_ang": "6 N at 2.116", "bader_charge_e": 1.83}, {"element": "N", "neighbours_ang": "6 Ti at 2.116", "bader_charge_e": -1.83}]}, "guest_in_the_crystal_r2SCAN": {"distance_from_the_cut's_middle_ang": 1.07, "neighbours_ang": "4 N at 2.167, 2 N at 2.182", "bader_charge_e": 1.84, "expansion_along_the_normal_on_the_coarser_mesh_ang": 0.07, "that_on_the_finer_mesh_estimated_from_its_remaining_stress_ang": 0.03, "starts_on_the_coarser_mesh": [{"start": "one of the search's", "ended": "as the one given"}], "structure": {"cell_ang": [[5.984, 0.0, 0.0], [0.0, 5.984, 0.0], [0.0, 0.0, 12.763]], "atoms_ang": ["Ti 2.998 2.998 1.069", "N -1.496 1.496 1.061", "Ti 4.488 4.488 3.210", "N 0.002 2.990 3.194", "Ti 5.986 5.986 5.318", "N 1.496 4.488 5.318", "Ti 7.480 7.480 7.419", "N 2.990 5.986 7.442", "Ti 8.982 8.982 9.566", "N 4.488 7.480 9.575", "N 6.020 8.940 11.699", "Ti 2.998 5.978 1.069", "N -1.496 4.488 1.119", "Ti 4.488 7.480 3.181", "N 0.002 5.986 3.194", "Ti 5.986 8.974 5.318", "N 1.496 7.480 5.318", "Ti 7.480 10.472 7.455", "N 2.990 8.974 7.442", "Ti 8.982 11.963 9.566", "N 4.488 10.472 9.517", "Ti 10.472 13.464 11.699", "N 6.020 12.004 11.699", "Ti 5.978 2.998 1.069", "N 1.496 1.496 1.079", "Ti 7.480 4.488 3.181", "N 2.990 2.990 3.194", "Ti 8.974 5.986 5.318", "N 4.488 4.488 5.318", "Ti 10.472 7.480 7.455", "N 5.986 5.986 7.442", "Ti 11.963 8.982 9.566", "N 7.480 7.480 9.557", "Ti 13.464 10.472 11.699", "N 8.940 8.940 11.699", "Ti 5.978 5.978 1.069", "N 1.496 4.488 1.061", "Ti 7.480 7.480 3.217", "N 2.990 5.986 3.194", "Ti 8.974 8.974 5.318", "N 4.488 7.480 5.318", "Ti 10.472 10.472 7.426", "N 5.986 8.974 7.442", "Ti 11.963 11.963 9.566", "N 7.480 10.472 9.575", "Ti 13.464 13.464 11.699", "N 8.940 12.004 11.699", "Nb 10.472 10.472 11.699"]}}, "guest_on_a_face_r2SCAN": {"face": "upper", "height_over_the_host's_outermost_atom_ang": -0.22, "neighbours_ang": "1 N at 2.034, 4 N at 2.154", "bader_charge_e": 1.91, "work_function_eV": 2.77, "starts_on_the_coarser_mesh": [{"start": "one of the search's", "ended": "as the one given"}], "structure": {"cell_ang": [[5.984, 0.0, 0.0], [0.0, 5.984, 0.0], [0.0, 0.0, 23.1]], "atoms_ang": ["Ti 2.993 2.992 6.381", "N -1.496 1.496 6.209", "Ti 4.489 4.488 8.394", "N 0.000 2.992 8.357", "Ti 5.985 5.984 10.481", "N 1.496 4.488 10.481", "Ti 7.481 7.480 12.597", "N 2.993 5.984 12.597", "Ti 8.975 8.974 14.695", "N 4.489 7.480 14.719", "N 6.004 8.956 16.917", "Ti 2.993 5.984 6.381", "N -1.496 4.488 6.205", "Ti 4.489 7.480 8.394", "N 0.000 5.984 8.357", "Ti 5.985 8.976 10.481", "N 1.496 7.480 10.481", "Ti 7.481 10.472 12.597", "N 2.993 8.976 12.597", "Ti 8.975 11.970 14.695", "N 4.489 10.472 14.668", "Ti 10.473 13.464 16.705", "N 6.004 11.987 16.917", "Ti 5.984 2.992 6.381", "N 1.496 1.496 6.206", "Ti 7.481 4.488 8.394", "N 2.993 2.992 8.357", "Ti 8.977 5.984 10.481", "N 4.489 4.488 10.481", "Ti 10.473 7.480 12.597", "N 5.985 5.984 12.597", "Ti 11.970 8.974 14.695", "N 7.481 7.480 14.718", "Ti 13.465 10.472 16.705", "N 8.957 8.956 16.917", "Ti 5.984 5.984 6.381", "N 1.496 4.488 6.209", "Ti 7.481 7.480 8.397", "N 2.993 5.984 8.357", "Ti 8.977 8.976 10.481", "N 4.489 7.480 10.481", "Ti 10.473 10.472 12.597", "N 5.985 8.976 12.597", "Ti 11.970 11.970 14.695", "N 7.481 10.472 14.719", "Ti 13.465 13.464 16.713", "N 8.957 11.987 16.917", "Nb 10.473 10.472 16.702"]}}, "clean_slab_r2SCAN": {"work_function_eV": 2.76, "largest_move_from_the_crystal's_sites_ang": 0.13}, "rigid_opening_with_guests_r2SCAN": {"columns": ["opening_ang", "energy_J_per_m2", "traction_GPa"], "rows": ["0 | 0.0 | 0.73", "0.25 | 0.483 | 30.0", "0.38 | 0.896 | 32.5", "0.45 | 1.124 | 32.1", "0.65 | 1.728 | 27.4", "0.9 | 2.307 | 19.2", "1.4 | 2.945 | 7.61", "2.2 | 3.307 | 2.61", "apart | 3.645 | –"]}, "rigid_opening_clean_r2SCAN": {"columns": ["opening_ang", "energy_J_per_m2", "traction_GPa"], "rows": ["0 | 0.0 | -0.44", "0.25 | 0.461 | 29.4", "0.38 | 0.867 | 32.0", "0.45 | 1.091 | 31.7", "0.65 | 1.693 | 27.5", "0.9 | 2.293 | 19.7", "1.4 | 2.967 | 8.1", "2.2 | 3.341 | 2.48", "apart | 3.642 | –"]}, "run_times": ["r²SCAN relaxation of the crystal, in VASP (2 atoms): 165 s on 16 vCPUs (AMD EPYC).", "a search of cuts and their faces on the learned potential PET-MAD (12 atoms): 107 s on 16 vCPUs (AMD EPYC).", "r²SCAN relaxation of a slab, in VASP (12 atoms): 545 s on 16 vCPUs (AMD EPYC).", "r²SCAN trial of moments, in VASP (12 atoms): 229 s on 16 vCPUs (AMD EPYC).", "r²SCAN relaxation of a slab, from a shake, in VASP (12 atoms): 554 s on 16 vCPUs (AMD EPYC).", "a search of faces in a wider cell on the learned potential PET-MAD (48 atoms): 321 s on 16 vCPUs (Intel Xeon).", "r²SCAN relaxation of a slab, in VASP, 2 runs (48 atoms): 872 to 2,037 s each on 32 vCPUs (AMD EPYC, Intel Xeon).", "r²SCAN trial of moments, in VASP, 3 runs (48 atoms): 2,254 to 2,913 s each on 32 vCPUs (AMD EPYC, Intel Xeon).", "r²SCAN relaxation of a slab, from a shake, in VASP (48 atoms): 5,704 s on 32 vCPUs (AMD EPYC).", "a search of a guest's sites on the learned potential PET-MAD (48 atoms): 72 s on 16 vCPUs (AMD EPYC).", "r²SCAN single point of the closed cell, in VASP, 3 runs (48 atoms): 550 to 1,083 s each on 32 vCPUs (AMD EPYC, Intel Xeon).", "r²SCAN single point of a slab, in VASP, 4 runs (48 atoms): 1,246 to 5,023 s each on 32 vCPUs (AMD EPYC, Intel Xeon).", "r²SCAN single point of a partly opened cut, in VASP, 14 runs (48 atoms): 1,001 to 1,504 s each on 32 vCPUs (AMD EPYC, Intel Xeon).", "PBEsol relaxation of the crystal, in VASP (2 atoms): 27 s on 16 vCPUs (AMD EPYC).", "PBEsol single point of the closed cell, in VASP, 2 runs (48 atoms): 482 to 704 s each on 32 vCPUs (AMD EPYC).", "PBEsol single point of a slab, in VASP, 4 runs (48 atoms): 696 to 1,182 s each on 32 vCPUs (AMD EPYC, Intel Xeon).", "PBEsol single point of a partly opened cut, in VASP, 2 runs (48 atoms): 617 to 681 s each on 32 vCPUs (Intel Xeon).", "RPBE relaxation of the crystal, in VASP (2 atoms): 20 s on 16 vCPUs (AMD EPYC).", "RPBE single point of the closed cell, in VASP, 2 runs (48 atoms): 823 to 833 s each on 32 vCPUs (AMD EPYC).", "RPBE single point of a slab, in VASP, 4 runs (48 atoms): 942 to 1,448 s each on 32 vCPUs (AMD EPYC, Intel Xeon).", "RPBE single point of a partly opened cut, in VASP, 2 runs (48 atoms): 990 to 1,058 s each on 32 vCPUs (AMD EPYC).", "r²SCAN+rVV10 single point of the closed cell, in VASP, 2 runs (48 atoms): 923 to 947 s each on 32 vCPUs (AMD EPYC).", "r²SCAN+rVV10 single point of a slab, in VASP, 4 runs (48 atoms): 1,050 to 2,295 s each on 32 vCPUs (AMD EPYC).", "r²SCAN+rVV10 single point of a partly opened cut, in VASP, 2 runs (48 atoms): 1,305 to 1,867 s each on 32 vCPUs (AMD EPYC, Intel Xeon).", "r²SCAN relaxation of the crystal with its guest, in VASP (48 atoms): 1,510 s on 32 vCPUs (AMD EPYC)."]}